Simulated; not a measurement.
{"reaction": "WOCl4 + SiHCl3 → WO(SiCl3)Cl3 + HCl", "what": "Silylation in the gas: the SiCl3 of SiHCl3 takes the place of Cl on W, and that leaves with its H.", "about": "One reaction of two uncharged molecules in the gas. The first is a precursor for atomic layer or chemical vapour deposition, a fragment of one or the product of its earlier exchanges, and the other a co-reactant, etchant, by-product or radical that it may meet. Such reactions run where doses overlap, and are only analogues of those on a surface. The reaction was listed by rule, so the same pair may react faster in another way, and its molecules may never have been made. Each is taken as a monomer, though some, such as BH3 and many of Al's, dimerise. Formulas show which atoms are joined, and no multiple bonds.", "method": {"program": "PySCF 2.15.1, in Gaussian basis sets with density fitting. Elements beyond Kr have scalar-relativistic core potentials, and lighter ones no relativity.", "search": "The learned potential OrbMol-v2 searched each molecule's shapes, conformers and spins. It sought the path from random guesses with the bonds half made, and by drawing the free molecules together, and followed each saddle down on both sides. Isomers of one complex are taken to interconvert freely.", "structures": "The lowest few forms of each molecule and the lowest path's saddles were relaxed in ωB97X-D3(BJ), in def2-TZVP with def2-SVP on C and H. So were that path's intermediates, and the reactants' complex and the deepest one where the potential binds them by over 34 kJ/mol, in one whole spin. That functional also gave the harmonic vibrations (by finite differences), the dipoles, the Mayer bond orders and the Hirshfeld charges, whose free atoms are spherical, spin-restricted Hartree–Fock ones.", "energies": "Single points on those structures in def2-TZVPD, with no counterpoise correction. ωB97M-V is the main method, and each molecule has the spin that is lowest in it. Open shells are unrestricted, and so is a singlet saddle, pair's complex or molecule with a partly filled d shell, where ωB97X-D3(BJ) finds that lower. Those states were tested for stability only in that functional, from which the others start. The d⁰ molecules of Cr, Ru and Os were tested too, unless a doubt says otherwise, but are taken as open shells only where all four functionals prefer that by 8 kJ/mol or more, since exact exchange favours it. Other singlet molecules are restricted and untested. r²SCAN has no exact exchange, and usually puts barriers too low. Spin–orbit coupling is left out, but for the levels of free O, OH and halogen atoms, which are from separate first-order PBE0 runs in our DFT code.", "CCSD(T)": "On restricted Hartree–Fock orbitals with a frozen core, in def2-TZVPP, plus MP2's change on going to def2-QZVPP. It isn't extrapolated to a complete basis. Transition metals' outer s and p shells, and the d shells of Ga to Br and In to I, are correlated in these valence bases with no counterpoise correction, which overbinds their saddles and complexes (by up to 26 kJ/mol, or 39%, in a few tests in MP2).", "thermal_terms": "Ideal gases at 1 bar, of rigid rotors with unscaled harmonic vibrations, each in one conformer. The entropy of modes under about 100 cm⁻¹ is damped by Grimme's formula. All the methods share these terms.", "rates": "Transition-state theory from the free reactants over each saddle, with Eckart's tunnelling. That is in series with their meeting, as hard spheres 5 Å across, and with the products' parting, by detailed balance with such a meeting (or for a single product, with its falling apart at kT/h). They're forward rates, in the limit of high pressure, with any complex in a steady state. An error of 10 kJ/mol changes one eightfold at 300 °C. The shared entropies' error can be tenfold too, and isn't in the spread."}, "known_errors": ["Against measurements on small molecules, ωB97M-V missed three of our five marks. Its reaction enthalpies are off by 7 kJ/mol on average (8%) in 27 cases with no transition metal, which passed, and by 20 (24%) in 14 with one, which missed. Its 16 rates of abstraction are off threefold on average, which passed. Its 12 other rates are off twentyfold, and their changes between like cases by 106%, which missed. The worst are its only two of transition metals: Ti(NMe2)4 with NH3 is ten million times too slow, for no known reason, and Fe(CO)4 with H2, which changes spin, 20,000 times too fast. Its 20 activation energies are off by 7 kJ/mol (42%), which missed. In that order CCSD(T), which lacks that Ti case, is off by 6%, 16%, elevenfold, eightfold and 21%. Four more cases have no calculated rate. Nearly all the rates are of silanes and germanes, and none is of Mo, W, Ru, Rh or Ir, nor of an exchange between centres, a silylation, an addition to an oxo or a transfer of O.", "In 47 random cases with a rate, most of them small, a separate search from other random starts gave one over ten times higher in 1 (2%), by 300,000 times, and over ten times lower in 2.", "DFT refines only the potential's lowest saddle for a stage, unless that fails. "], "molecules": {"WOCl4": {"spin": "singlet", "reacting_bonds": ["W–Cl 2.28 Å, order 1.10"], "charges_e": ["W +0.69"], "dipole_D": 0.46, "symmetry_number": 4}, "SiHCl3": {"spin": "singlet", "reacting_bonds": ["H–Si 1.47 Å, order 0.94"], "dipole_D": 0.83, "symmetry_number": 3}, "WO(SiCl3)Cl3": {"spin": "singlet", "reacting_bonds": ["W–Si 2.57 Å, order 0.83"], "charges_e": ["W +0.58"], "dipole_D": 0.99, "symmetry_number": 1}, "HCl": {"spin": "singlet", "reacting_bonds": ["H–Cl 1.28 Å, order 0.99"], "dipole_D": 1.26, "symmetry_number": 1}}, "reaction_enthalpy_at_298_K_kJ_mol": {"ωB97M-V": 64.7, "PW6B95-D3(BJ)": 66.7, "PBE0-D3(BJ)": 63.4, "r²SCAN-D4": 82.5, "CCSD(T)": 69.5, "range": "19.1 kJ/mol, 28% of their mean size", "signs": "agree"}, "of_which_zero_point_kJ_mol": -6.2, "reaction_entropy_at_298_K_J_mol_K": -14.6, "ωB97M-V_reaction_free_energy_at_1_bar_kJ_mol": {"100 °C": 70.9, "200 °C": 73.2, "300 °C": 75.5, "400 °C": 77.9}, "paths": [{"whole_spin": "singlet", "tries": 192, "path": "The lowest found. A lower one may exist.", "stages": [{"saddle_between": "the reactants' complex and the products' complex, by descents in DFT", "imaginary_mode_cm-1": "801i", "enthalpy_over_the_free_reactants_at_298_K_kJ_mol": {"ωB97M-V": 157.9, "PW6B95-D3(BJ)": 144.3, "PBE0-D3(BJ)": 136.1, "r²SCAN-D4": 143.3, "CCSD(T)": 152.1, "range": "21.8 kJ/mol, 15% of their mean size", "signs": "agree"}, "of_which_zero_point_kJ_mol": -4.6, "entropy_at_298_K_J_mol_K": -170.8, "parting": ["W–Cl 2.64 Å, order 0.53", "H–Si 1.74 Å, order 0.36"], "forming": ["W–Si 2.86 Å, order 0.46", "H–Cl 1.62 Å, order 0.36"], "other_bonds_between_the_two": ["W–H 1.99 Å, order 0.18"], "charge_on_the_first_reactants_atoms_e": -0.04, "structure_Å": "W 0.00 0.00 0.00; Cl 2.10 0.60 0.50; Cl -1.02 0.30 2.01; Cl 0.31 -1.04 -2.00; Cl 0.70 -2.34 1.01; O -0.61 1.40 -0.67; Cl -3.23 -2.24 1.49; Si -2.32 -1.65 -0.22; H -0.70 -1.82 0.38; Cl -3.39 -0.15 -1.06; Cl -2.25 -3.22 -1.48"}]}], "rates": {"°C": [100, 200, 300, 400], "log10_rate_constant_cm3_per_molecule_and_s": {"ωB97M-V": [-37.4, -32.7, -29.6, -27.4], "PW6B95-D3(BJ)": [-35.5, -31.2, -28.3, -26.3], "PBE0-D3(BJ)": [-34.3, -30.3, -27.6, -25.7], "r²SCAN-D4": [-35.3, -31.1, -28.2, -26.2], "CCSD(T)": [-36.5, -32.0, -29.0, -26.9], "range": [3.1, 2.4, 2.0, 1.7]}, "ωB97M-V_log10_chance_per_collision": [-27.7, -23.1, -20.0, -17.8], "ωB97M-V_limited_at_300_°C_by": "a saddle", "ωB97M-V_tunnelling_factor_at_the_highest_saddle": [1.5, 1.3, 1.2, 1.1]}, "run_times": ["search over shapes, conformers and spins, with the learned potential OrbMol-v2, 4 runs (2 to 9 atoms): 10 to 24 s each on 4 vCPUs (AMD EPYC).", "ωB97X-D3(BJ) relaxations and vibrations, and single points in four functionals, in PySCF, 2 runs (5 to 6 atoms): 83 to 356 s each on 8 vCPUs (AMD EPYC, Intel Xeon).", "ωB97X-D3(BJ) relaxations and vibrations, and single points in four functionals, in PySCF (9 atoms): 957 s on 16 vCPUs (AMD EPYC).", "ωB97X-D3(BJ) relaxations and vibrations, and single points in four functionals, in PySCF (2 atoms): 8 s on 4 vCPUs (AMD EPYC).", "search for a reaction's path, with the learned potential OrbMol-v2, 2 runs (11 atoms): 246 to 532 s each on 16 vCPUs (AMD EPYC).", "ωB97X-D3(BJ) saddle search and vibrations, and single points in four functionals, in PySCF (11 atoms): 5,036 s on 16 vCPUs (AMD EPYC).", "CCSD(T) in a triple-zeta basis, and MP2 in that and a quadruple-zeta one, in PySCF, 2 runs (9 to 11 atoms): 2,958 to 5,737 s each on 32 vCPUs (AMD EPYC, Intel Xeon).", "CCSD(T) in a triple-zeta basis, and MP2 in that and a quadruple-zeta one, in PySCF (6 atoms): 892 s on 8 vCPUs (AMD EPYC).", "CCSD(T) in a triple-zeta basis, and MP2 in that and a quadruple-zeta one, in PySCF, 2 runs (2 to 5 atoms): 4 to 143 s each on 4 vCPUs (AMD EPYC)."]}